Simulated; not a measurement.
{"series": "Adsorption of chlorinating gases on 4H-SiC(0001), with one OH on each top Si atom", "what_changes": "the gas", "about": "These values are gathered from the members' own records, and the series may have further members that aren't given here. A pair of members is compared in the methods that have both. The methods disagree on it if two put it in opposite orders, each by more than any stated margin, and it's otherwise too close to tell if one is within that margin. Signs are counted likewise. A percentage is null where the mean size is within the margin. Agreement between methods doesn't show that they're right.", "quantities": [{"quantity": "adsorption energy, in eV", "methods_and_checks": ["Plane-wave PAW DFT, with one adsorbate in a periodic slab's cell. A learned potential proposed the poses, r²SCAN+rVV10 relaxed the best, and the other functionals took its lowest structure, which they relaxed again on metals and left as it was elsewhere, so another form may be lower in them. Each value is for the lowest structure found in which the adsorbate stays whole, counted from the clean slab and the free adsorbate, and is negative for binding. A member that reacted in every start, or in effect in its lowest structure, is missing. Reactions weren't searched for and no barrier was calculated, so a member with no remark on a lower product may be only metastable too. Members can also differ in their cell, as each one's coverage shows, and unlike surfaces in their slab's thickness and in how fully they're ended."], "members": [{"member": "HCl", "note": "1.0 per nm²; hydrogen-bonded; its class is unchecked against measurements", "r²SCAN+rVV10": -0.34, "rev-vdW-DF2": -0.29, "RPBE-D3": -0.29, "HSE06-D3": -0.33, "ωB97M-V": -0.29}, {"member": "Cl2", "note": "1.0 per nm²; no bond to the surface; its class is unchecked against measurements", "r²SCAN+rVV10": -0.27, "rev-vdW-DF2": -0.23, "RPBE-D3": -0.21, "HSE06-D3": -0.24, "ωB97M-V": -0.23}, {"member": "BCl3", "note": "1.0 per nm²; no bond to the surface; its class is unchecked against measurements", "r²SCAN+rVV10": -0.37, "rev-vdW-DF2": -0.31, "RPBE-D3": -0.32, "HSE06-D3": -0.39, "ωB97M-V": -0.4}], "agreement": {"margin": 0.05, "all methods": {"on_each_member's_sign": {"agree": 3, "disagree": 0}, "on_each_pair's_order": {"agree": 2, "disagree": 0, "too_close_to_tell": 1}}, "rev-vdW-DF2 against r²SCAN+rVV10": {"on_each_member's_sign": {"agree": 3, "disagree": 0}, "on_each_pair's_order": {"agree": 2, "disagree": 0, "too_close_to_tell": 1}, "mean_difference": 0.05, "mean_absolute_difference_as_percent_of_the_mean_size": 15.3, "mean_absolute_difference_in_changes_between_members_as_percent_of_their_mean_size": 20.0}, "RPBE-D3 against r²SCAN+rVV10": {"on_each_member's_sign": {"agree": 3, "disagree": 0}, "on_each_pair's_order": {"agree": 2, "disagree": 0, "too_close_to_tell": 1}, "mean_difference": 0.0533, "mean_absolute_difference_as_percent_of_the_mean_size": 16.3, "mean_absolute_difference_in_changes_between_members_as_percent_of_their_mean_size": 10.0}, "HSE06-D3 against r²SCAN+rVV10": {"on_each_member's_sign": {"agree": 3, "disagree": 0}, "on_each_pair's_order": {"agree": 2, "disagree": 0, "too_close_to_tell": 1}, "mean_difference": 0.00667, "mean_absolute_difference_as_percent_of_the_mean_size": 6.1, "mean_absolute_difference_in_changes_between_members_as_percent_of_their_mean_size": 50.0}, "ωB97M-V against r²SCAN+rVV10": {"on_each_member's_sign": {"agree": 3, "disagree": 0}, "on_each_pair's_order": {"agree": 2, "disagree": 0, "too_close_to_tell": 1}, "mean_difference": 0.02, "mean_absolute_difference_as_percent_of_the_mean_size": 12.2, "mean_absolute_difference_in_changes_between_members_as_percent_of_their_mean_size": 80.0}}}]}